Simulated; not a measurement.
{"material": "C2/m Al₂O₃(100) on Pna2₁ ZnCl₂(010)", "family": "junctions of semiconductors and insulators", "design": {"substrate": "ZnCl2", "film": "Al2O3 C2/m", "fit": 1}, "method": "One abrupt interface between two stoichiometric slabs in vacuum, at 0 K, with the film strained to the substrate. Indices are on the axes of each space group's standard setting. Each crystal was relaxed beforehand in r²SCAN+rVV10 in VASP. The learned potential PET-MAD ranked its faces and endings, and with D3 chose the arrangement, and but for magnetic metals and some other magnets set the film's thinning and inner displacements and each slab's far face, which DFT holds as they are. r²SCAN+rVV10 in our DFT code (PAW, 480 eV, dipole correction) relaxed up to 6 Å on each side of the interface, and the same atoms of each slab alone, for up to three pairs of endings. The values are those of the pair with the highest work of separation less the cost of its two cuts, which is the potential's less what the bare slabs gain in DFT. Band edges are those of the unstrained bulk crystals in HSE06, plus any spin–orbit shift from r²SCAN in VASP, lined up by the atoms' potentials in each slab's middle, and followed to the interface along any field there.", "check_against_measurements": {"summary": "The valence offsets were compared with published measurements on 103 pairs, whatever face was measured, and the conduction offsets on 40, many of them derived from measured gaps. They were 0.91 and 0.93 eV off (root mean square). Half of the valence offsets were within 0.38 eV, but 19 missed by over 1 eV, and the worst by 3.9 eV. Sorted afterwards, those with a face that is said to be made neutral by a partly filled plane, or with a warning of a field, did no better than predicting no change, and those with a gap of over 6 eV were about 1.2 eV off. The work and the dipole are unchecked. About a fifth of the library was added after this comparison: most of its magnets, ordered alloys and semimetals, every crystal of over 24 atoms, and those with Pr, Nd or a noble gas.", "properties": {"valence offset": {"bar": "missed, with a mean error in a change of 0.92 eV, against a bar of 0.35 and 1.76 for predicting no change", "least_change_taken_as_resolved": "0.95 eV"}, "conduction offset": {"bar": "missed, with a mean error in a change of 0.70 eV, against a bar of 0.35 and 1.42 for predicting no change", "least_change_taken_as_resolved": "0.95 eV"}}}, "known_limit": "Our DFT code often warns that a k-mesh, which is shifted off Γ, lacks the crystal's symmetry. For 107 bulk crystals with that warning, the HSE06 gaps were within 0.1 eV of VASP's. Its effect on the slabs is untested.", "warnings": ["Nothing tests how far the two crystals would react in time, or whether this interface could be grown. Other faces, endings or oxygen contents can give very different values."], "substrate": {"formula": "ZnCl2", "space_group": "Pna2_1", "lattice_lengths_A": [6.367, 7.531, 6.056], "face": "(010)", "cells_in_the_ending": 1, "outer_planes_before_relaxing": "ZnCl₂, ZnCl₂ at 1.9 Å", "on_the_relaxed_bare_face": "each element's outermost atom lies at a depth of 0.0 Å for Cl and 0.8 Å for Zn", "hse06_gap_eV": 5.57, "r2scan_rvv10_gap_without_spin_orbit_coupling_eV": 4.61, "spin_orbit_coupling_included": true, "bare_ionisation_energy_eV": 9.12, "bare_electron_affinity_eV": 3.55}, "film": {"formula": "Al2O3", "space_group": "C2/m", "lattice_lengths_A": [11.754, 2.903, 5.61], "face": "(100)", "cells_in_the_ending": 1, "outer_planes_before_relaxing": "AlO₂, Al at 0.9 Å, O₂ at 2.0 Å", "on_the_relaxed_bare_face": "each element's outermost atom lies at a depth of 0.0 Å for O and 0.3 Å for Al", "note": "The lattice lengths are the unstrained crystal's, and the bare levels the strained film's.", "hse06_gap_eV": 6.64, "r2scan_rvv10_gap_without_spin_orbit_coupling_eV": 5.57, "spin_orbit_coupling_included": false, "bare_ionisation_energy_eV": 8.01, "bare_electron_affinity_eV": 1.38}, "fit": "5 cells of Al₂O₃(100) on 2 of ZnCl₂(010), with [011] along [001], in 77.1 Å² and 260 atoms; the film is strained by −0.7% and −4.6% in the plane and +2.9% along its normal", "values": {"valence_offset_eV": -0.28, "conduction_offset_eV": 0.79, "work_of_separation_J_per_m2": 0.36, "shortest_distance_across_A": 2.09, "interface_dipole_eV": -1.39, "alignment": "straddling (type I), with the lower conduction edge in ZnCl₂ and the higher valence edge in ZnCl₂"}, "standard_errors": {"work_of_separation_J_per_m2": 0.01, "valence_offset_eV": 0.03, "conduction_offset_eV": 0.03, "interface_dipole_eV": 0.01, "shortest_distance_across_A": 0.01}, "definitions": {"valence_offset_eV": "The film's valence edge less the substrate's.", "conduction_offset_eV": "The film's conduction edge less the substrate's.", "work_of_separation_J_per_m2": "The energy to part the interface into two relaxed slabs, with the film still strained.", "shortest_distance_across_A": "The shortest distance between an atom of the substrate and one of the film.", "interface_dipole_eV": "How far joining raises the film's levels against the substrate's, from where a common vacuum level puts them.", "standard_errors": "Rough allowances for tied endings, a field in a slab, charge in r²SCAN's bands or a semimetal's gap on the k-mesh. They aren't statistical, and leave out the method's own error."}, "search": ["the learned potential PET-MAD, with D3's dispersion, relaxed 64 placings of 2 pairs of endings, and has a work of separation of 0.34 J/m² for this one", "ZnCl₂ ends, before relaxing and in one cell of its face, in ZnCl₂, ZnCl₂ at 1.9 Å", "Al₂O₃ ends, before relaxing and in one cell of its face, in AlO₂, Al at 0.9 Å, O₂ at 2.0 Å"], "other_endings": ["in the same DFT with ZnCl₂ ending in another arrangement of the same planes, which ranks 0.01 J/m² behind: valence offset −0.35 eV, conduction offset +0.72 eV, dipole −1.42 eV and work of separation 0.34 J/m², with a bare ionisation energy of 9.08 eV for ZnCl₂ and O–Zn nearest across (its joined cell's furthest atom, of Cl, moved 0.78 Å)", "another pair of endings ties with the first, in this ranking or in the potential's alone, so its values could have come first"], "bonding": "shortest distance across 2.09 Å (O–Zn, the film's atom first); contacts within 1.17 times their covalent radii and 0.7 Å of both atoms' shortest: O–Zn 2.6 per nm² at 2.09–2.14 Å, Al–Cl 2.6 per nm² at 2.45–2.59 Å", "structure": {"cell_A": [[6.056, 0.0, 0.0], [0.0, 12.735, 0.0], [0.0, 0.0, 56.0]], "symbols": "Zn Cl Cl Cl Cl Zn Zn Cl Cl Cl Cl Zn Zn Cl Cl Cl Cl Zn Zn Cl Cl Cl Cl Zn Zn Cl Cl Cl Cl Zn Zn Cl Cl Cl Cl Zn Zn Cl Cl Cl Cl Zn Zn Cl Cl Cl Cl Zn Zn Cl Cl Cl Cl Zn Zn Cl Cl Cl Cl Zn O O Al Al O O Al Al O O O O Al Al O O Al Al O O O O Al Al O O Al Al O O O O Al Al O O Al Al O O O O Al Al O O Al Al O O O O Al Al O O Al Al O O O O Al Al O O Al Al O O O O Al Al O O Al Al O O O O Al Al O O Al Al O O O O Al Al O O Al Al O O O O Al Al O O Al Al O O O O Al Al O O Al Al O O O O Al Al O O Al Al O O O O Al Al O O Al Al O O O O Al Al O O Al Al O O O O Al Al O O Al Al O O O O Al Al O O Al Al O O O O Al Al O O Al Al O O O O Al Al O O Al Al O O O O Al Al O O Al Al O O", "substrate_atoms": 60, "positions_from_the_learned_potential_A": [[2.58, 3.92, 8.13], [0.79, 3.21, 7.29], [3.71, 5.82, 7.81], [3.83, 2.72, 9.59], [0.76, 0.4, 9.67], [3.04, 0.62, 9.66], [0.0, 5.83, 11.59], [3.79, 5.94, 11.56], [0.75, 3.69, 11.61], [0.75, 0.51, 13.47], [3.77, 2.72, 13.47], [6.04, 2.64, 13.49], [3.02, 3.72, 15.36], [0.74, 3.65, 15.38], [3.78, 5.86, 15.39], [3.78, 2.67, 17.23], [0.74, 0.46, 17.24], [3.02, 0.54, 17.25], [6.04, 5.83, 19.13], [3.77, 5.9, 19.14], [0.75, 3.69, 19.15], [0.77, 0.52, 20.98], [3.8, 2.76, 21.05], [0.02, 2.65, 21.05], [3.0, 3.73, 22.93], [0.76, 3.78, 22.88], [4.02, 5.69, 23.35], [3.76, 2.43, 24.67], [0.47, 0.56, 24.48], [2.56, 0.43, 24.86], [2.58, 10.28, 8.13], [0.79, 9.58, 7.29], [3.71, 12.19, 7.81], [3.83, 9.09, 9.59], [0.76, 6.77, 9.67], [3.04, 6.98, 9.66], [0.0, 12.2, 11.59], [3.79, 12.31, 11.56], [0.75, 10.05, 11.61], [0.75, 6.88, 13.47], [3.77, 9.09, 13.47], [6.04, 9.01, 13.49], [3.02, 10.09, 15.36], [0.74, 10.02, 15.38], [3.78, 12.22, 15.39], [3.78, 9.04, 17.23], [0.74, 6.83, 17.24], [3.02, 6.91, 17.25], [6.04, 12.2, 19.13], [3.77, 12.27, 19.14], [0.75, 10.06, 19.15], [0.74, 6.88, 21.0], [3.75, 9.08, 20.94], [6.03, 9.01, 21.02], [2.98, 10.05, 22.83], [0.73, 10.1, 22.85], [3.74, 12.13, 23.2], [4.02, 9.0, 24.56], [0.89, 7.14, 24.73], [3.09, 7.0, 24.93], [2.48, 4.96, 48.71], [5.86, 3.49, 48.69], [5.38, 1.68, 48.45], [1.15, 4.22, 47.8], [1.77, 2.95, 46.75], [5.35, 1.67, 46.63], [4.77, 2.96, 45.62], [1.69, 2.91, 44.85], [0.04, 3.68, 44.77], [2.27, 4.79, 44.65], [1.83, 2.99, 42.88], [2.87, 6.67, 42.73], [2.42, 4.88, 42.7], [0.55, 2.3, 41.86], [6.04, 3.59, 40.84], [2.29, 4.83, 40.82], [2.94, 3.57, 39.8], [5.91, 3.53, 38.96], [5.47, 1.74, 38.94], [0.44, 5.42, 38.79], [6.05, 3.62, 37.01], [2.24, 4.75, 36.86], [1.79, 2.96, 36.83], [4.77, 2.92, 35.99], [5.41, 1.66, 34.97], [1.67, 2.9, 34.96], [1.1, 4.2, 33.93], [4.08, 4.16, 33.09], [2.42, 4.91, 33.07], [5.87, 3.5, 32.92], [5.44, 1.7, 31.14], [0.41, 5.37, 31.01], [6.03, 3.58, 30.96], [2.95, 3.52, 30.17], [2.38, 4.83, 29.18], [5.94, 3.52, 29.07], [5.36, 4.82, 28.05], [2.32, 4.78, 27.38], [0.66, 5.52, 27.19], [2.89, 6.63, 26.96], [1.27, 7.51, 48.71], [4.65, 6.04, 48.69], [4.16, 4.22, 48.45], [5.99, 6.77, 47.8], [0.56, 5.5, 46.75], [4.13, 4.22, 46.63], [3.56, 5.5, 45.62], [0.48, 5.46, 44.85], [4.88, 6.22, 44.77], [1.06, 7.34, 44.65], [0.62, 5.54, 42.88], [1.65, 9.22, 42.73], [1.21, 7.43, 42.7], [5.4, 4.84, 41.86], [4.83, 6.13, 40.84], [1.08, 7.37, 40.82], [1.72, 6.12, 39.8], [4.7, 6.08, 38.96], [4.25, 4.29, 38.94], [5.29, 7.97, 38.79], [4.84, 6.17, 37.01], [1.03, 7.3, 36.86], [0.58, 5.51, 36.83], [3.56, 5.47, 35.99], [4.2, 4.21, 34.97], [0.46, 5.45, 34.96], [5.94, 6.74, 33.93], [2.86, 6.7, 33.09], [1.21, 7.46, 33.07], [4.66, 6.05, 32.92], [4.23, 4.24, 31.15], [5.26, 7.91, 31.0], [4.81, 6.13, 30.97], [1.72, 6.1, 30.16], [1.17, 7.36, 29.09], [4.7, 6.09, 29.07], [4.13, 7.37, 28.05], [1.05, 7.37, 27.17], [5.43, 8.12, 27.17], [1.59, 9.18, 27.08], [0.05, 10.05, 48.71], [3.44, 8.58, 48.69], [2.95, 6.77, 48.45], [4.78, 9.32, 47.8], [5.4, 8.05, 46.75], [2.92, 6.76, 46.63], [2.35, 8.05, 45.62], [5.32, 8.01, 44.85], [3.67, 8.77, 44.77], [5.9, 9.88, 44.65], [5.47, 8.09, 42.88], [0.44, 11.76, 42.73], [6.05, 9.97, 42.7], [4.19, 7.39, 41.86], [3.62, 8.68, 40.84], [5.92, 9.92, 40.82], [0.51, 8.66, 39.8], [3.49, 8.62, 38.96], [3.04, 6.83, 38.94], [4.08, 10.51, 38.79], [3.63, 8.71, 37.01], [5.87, 9.84, 36.86], [5.43, 8.05, 36.83], [2.35, 8.02, 35.99], [2.99, 6.76, 34.97], [5.3, 8.0, 34.96], [4.73, 9.29, 33.93], [1.65, 9.25, 33.09], [6.05, 10.01, 33.07], [3.45, 8.59, 32.92], [3.01, 6.8, 31.15], [4.04, 10.46, 31.03], [3.6, 8.68, 30.96], [0.54, 8.61, 30.13], [6.0, 9.92, 29.17], [3.49, 8.64, 29.06], [2.92, 9.91, 27.99], [5.96, 9.91, 27.35], [4.27, 10.66, 27.14], [0.41, 11.7, 27.12], [4.9, 12.6, 48.71], [2.22, 11.13, 48.69], [1.74, 9.32, 48.45], [3.57, 11.86, 47.8], [4.19, 10.6, 46.75], [1.71, 9.31, 46.63], [1.14, 10.6, 45.62], [4.11, 10.55, 44.85], [2.46, 11.32, 44.77], [4.69, 12.43, 44.65], [4.25, 10.63, 42.88], [5.29, 1.58, 42.73], [4.84, 12.52, 42.7], [2.97, 9.94, 41.86], [2.41, 11.23, 40.84], [4.71, 12.47, 40.82], [5.36, 11.21, 39.8], [2.28, 11.17, 38.96], [1.83, 9.38, 38.94], [2.86, 0.33, 38.79], [2.42, 11.26, 37.01], [4.66, 12.39, 36.86], [4.22, 10.6, 36.83], [1.14, 10.56, 35.99], [1.78, 9.31, 34.97], [4.09, 10.55, 34.96], [3.52, 11.84, 33.93], [0.44, 11.8, 33.09], [4.84, 12.55, 33.07], [2.24, 11.14, 32.92], [1.81, 9.34, 31.14], [2.84, 0.28, 31.02], [2.39, 11.22, 30.95], [5.36, 11.18, 30.17], [4.77, 12.46, 29.16], [2.33, 11.19, 29.05], [1.73, 12.44, 28.0], [4.8, 12.45, 27.34], [3.03, 0.4, 26.93], [5.22, 1.52, 27.17], [3.69, 2.41, 48.71], [1.01, 0.94, 48.69], [0.53, 11.86, 48.45], [2.36, 1.68, 47.8], [2.98, 0.41, 46.75], [0.5, 11.86, 46.63], [5.98, 0.41, 45.62], [2.9, 0.37, 44.85], [1.25, 1.13, 44.77], [3.48, 2.24, 44.65], [3.04, 0.45, 42.88], [4.08, 4.12, 42.73], [3.63, 2.33, 42.7], [1.76, 12.48, 41.86], [1.19, 1.04, 40.84], [3.5, 2.28, 40.82], [4.15, 1.02, 39.8], [1.07, 0.98, 38.96], [0.62, 11.93, 38.94], [1.65, 2.87, 38.79], [1.21, 1.07, 37.01], [3.45, 2.2, 36.86], [3.0, 0.41, 36.83], [5.98, 0.38, 35.99], [0.57, 11.85, 34.97], [2.88, 0.36, 34.96], [2.31, 1.65, 33.93], [5.29, 1.61, 33.09], [3.63, 2.37, 33.07], [1.03, 0.95, 32.92], [0.6, 11.9, 31.14], [1.62, 2.82, 31.02], [1.18, 1.03, 30.96], [4.15, 1.0, 30.16], [3.55, 2.26, 29.13], [1.13, 0.98, 29.04], [0.51, 2.27, 28.02], [3.57, 2.33, 27.26], [1.85, 3.0, 27.13], [4.03, 4.14, 27.13]], "relaxed_positions_A": [[2.58, 3.92, 8.13], [0.79, 3.21, 7.29], [3.71, 5.82, 7.81], [3.83, 2.72, 9.59], [0.76, 0.4, 9.67], [3.04, 0.62, 9.66], [0.0, 5.83, 11.59], [3.79, 5.94, 11.56], [0.75, 3.69, 11.61], [0.75, 0.51, 13.47], [3.77, 2.72, 13.47], [6.04, 2.64, 13.49], [3.02, 3.72, 15.36], [0.74, 3.65, 15.38], [3.78, 5.86, 15.39], [3.78, 2.67, 17.23], [0.74, 0.46, 17.24], [3.02, 0.54, 17.25], [6.04, 5.83, 19.13], [3.77, 5.9, 19.14], [0.75, 3.69, 19.15], [0.76, 0.52, 20.98], [3.8, 2.75, 21.04], [0.02, 2.65, 21.04], [2.99, 3.71, 22.92], [0.76, 3.78, 22.89], [4.02, 5.67, 23.36], [3.77, 2.42, 24.67], [0.48, 0.55, 24.48], [2.58, 0.42, 24.85], [2.58, 10.28, 8.13], [0.79, 9.58, 7.29], [3.71, 12.19, 7.81], [3.83, 9.09, 9.59], [0.76, 6.77, 9.67], [3.04, 6.98, 9.66], [0.0, 12.2, 11.59], [3.79, 12.31, 11.56], [0.75, 10.05, 11.61], [0.75, 6.88, 13.47], [3.77, 9.09, 13.47], [6.04, 9.01, 13.49], [3.02, 10.09, 15.36], [0.74, 10.02, 15.38], [3.78, 12.22, 15.39], [3.78, 9.04, 17.23], [0.74, 6.83, 17.24], [3.02, 6.91, 17.25], [6.04, 12.2, 19.13], [3.77, 12.27, 19.14], [0.75, 10.06, 19.15], [0.74, 6.87, 21.01], [3.75, 9.08, 20.93], [6.02, 9.0, 21.0], [2.97, 10.05, 22.81], [0.72, 10.11, 22.83], [3.75, 12.12, 23.2], [4.01, 8.99, 24.55], [0.87, 7.15, 24.73], [3.08, 7.0, 24.92], [2.48, 4.96, 48.73], [5.86, 3.49, 48.7], [5.38, 1.67, 48.47], [1.15, 4.22, 47.82], [1.77, 2.95, 46.76], [5.35, 1.67, 46.64], [4.77, 2.96, 45.63], [1.69, 2.91, 44.87], [0.04, 3.67, 44.79], [2.27, 4.79, 44.66], [1.83, 2.99, 42.89], [2.87, 6.67, 42.74], [2.42, 4.88, 42.72], [0.55, 2.29, 41.87], [6.04, 3.58, 40.85], [2.29, 4.82, 40.84], [2.94, 3.57, 39.82], [5.91, 3.53, 38.98], [5.47, 1.74, 38.95], [0.44, 5.42, 38.8], [6.05, 3.62, 37.02], [2.24, 4.75, 36.87], [1.79, 2.96, 36.85], [4.77, 2.92, 36.01], [5.41, 1.66, 34.98], [1.67, 2.9, 34.97], [1.1, 4.19, 33.95], [4.08, 4.15, 33.11], [2.42, 4.91, 33.08], [5.87, 3.5, 32.93], [5.44, 1.7, 31.14], [0.41, 5.37, 31.01], [6.03, 3.58, 30.96], [2.95, 3.53, 30.16], [2.38, 4.83, 29.18], [5.94, 3.53, 29.07], [5.36, 4.82, 28.05], [2.32, 4.78, 27.38], [0.66, 5.52, 27.19], [2.89, 6.63, 26.96], [1.27, 7.5, 48.73], [4.65, 6.03, 48.7], [4.16, 4.22, 48.47], [5.99, 6.77, 47.82], [0.56, 5.5, 46.76], [4.14, 4.21, 46.64], [3.56, 5.5, 45.63], [0.48, 5.46, 44.87], [4.88, 6.22, 44.79], [1.06, 7.33, 44.66], [0.62, 5.54, 42.89], [1.65, 9.21, 42.74], [1.21, 7.42, 42.72], [5.4, 4.84, 41.87], [4.83, 6.13, 40.85], [1.08, 7.37, 40.84], [1.72, 6.11, 39.82], [4.7, 6.07, 38.98], [4.26, 4.29, 38.95], [5.29, 7.97, 38.8], [4.84, 6.16, 37.02], [1.03, 7.29, 36.87], [0.58, 5.5, 36.85], [3.56, 5.47, 36.01], [4.2, 4.21, 34.98], [0.46, 5.45, 34.97], [5.94, 6.74, 33.95], [2.87, 6.7, 33.11], [1.21, 7.46, 33.08], [4.66, 6.04, 32.93], [4.23, 4.24, 31.15], [5.26, 7.91, 31.0], [4.81, 6.13, 30.96], [1.72, 6.1, 30.16], [1.17, 7.36, 29.1], [4.7, 6.09, 29.07], [4.13, 7.37, 28.05], [1.06, 7.37, 27.17], [5.43, 8.12, 27.17], [1.59, 9.18, 27.09], [0.05, 10.05, 48.73], [3.44, 8.58, 48.7], [2.95, 6.77, 48.47], [4.78, 9.31, 47.82], [5.4, 8.05, 46.76], [2.92, 6.76, 46.64], [2.35, 8.05, 45.63], [5.32, 8.0, 44.87], [3.67, 8.77, 44.79], [5.9, 9.88, 44.66], [5.47, 8.09, 42.89], [0.44, 11.76, 42.74], [6.05, 9.97, 42.72], [4.19, 7.39, 41.87], [3.62, 8.68, 40.85], [5.93, 9.92, 40.84], [0.51, 8.66, 39.82], [3.49, 8.62, 38.98], [3.04, 6.83, 38.95], [4.08, 10.51, 38.8], [3.63, 8.71, 37.02], [5.87, 9.84, 36.87], [5.43, 8.05, 36.85], [2.35, 8.01, 36.01], [2.99, 6.76, 34.98], [5.3, 8.0, 34.97], [4.73, 9.29, 33.95], [1.65, 9.25, 33.11], [6.05, 10.01, 33.08], [3.45, 8.59, 32.93], [3.01, 6.8, 31.15], [4.04, 10.46, 31.03], [3.6, 8.68, 30.96], [0.54, 8.61, 30.13], [6.0, 9.92, 29.17], [3.49, 8.64, 29.07], [2.92, 9.91, 27.99], [5.96, 9.91, 27.35], [4.27, 10.67, 27.14], [0.41, 11.7, 27.13], [4.9, 12.6, 48.73], [2.23, 11.13, 48.7], [1.74, 9.31, 48.47], [3.57, 11.86, 47.82], [4.19, 10.59, 46.76], [1.71, 9.31, 46.64], [1.14, 10.6, 45.63], [4.11, 10.55, 44.87], [2.46, 11.31, 44.79], [4.69, 12.43, 44.66], [4.26, 10.63, 42.89], [5.29, 1.57, 42.74], [4.84, 12.52, 42.72], [2.98, 9.93, 41.87], [2.41, 11.22, 40.85], [4.71, 12.46, 40.84], [5.36, 11.21, 39.82], [2.28, 11.17, 38.98], [1.83, 9.38, 38.95], [2.87, 0.32, 38.8], [2.42, 11.26, 37.02], [4.66, 12.39, 36.87], [4.22, 10.6, 36.85], [1.14, 10.56, 36.01], [1.78, 9.3, 34.98], [4.09, 10.54, 34.97], [3.52, 11.83, 33.95], [0.44, 11.79, 33.11], [4.84, 12.55, 33.08], [2.24, 11.14, 32.93], [1.81, 9.34, 31.14], [2.84, 0.27, 31.02], [2.39, 11.22, 30.95], [5.36, 11.18, 30.17], [4.77, 12.46, 29.16], [2.33, 11.19, 29.05], [1.73, 12.45, 28.0], [4.8, 12.45, 27.33], [3.03, 0.4, 26.94], [5.22, 1.52, 27.18], [3.69, 2.41, 48.73], [1.01, 0.94, 48.7], [0.53, 11.86, 48.47], [2.36, 1.67, 47.82], [2.98, 0.41, 46.76], [0.5, 11.86, 46.64], [5.98, 0.41, 45.63], [2.9, 0.36, 44.87], [1.25, 1.13, 44.79], [3.48, 2.24, 44.66], [3.04, 0.44, 42.89], [4.08, 4.12, 42.74], [3.63, 2.33, 42.72], [1.76, 12.48, 41.87], [1.19, 1.04, 40.85], [3.5, 2.28, 40.84], [4.15, 1.02, 39.82], [1.07, 0.98, 38.98], [0.62, 11.93, 38.95], [1.65, 2.87, 38.8], [1.21, 1.07, 37.02], [3.45, 2.2, 36.87], [3.01, 0.41, 36.85], [5.98, 0.37, 36.01], [0.57, 11.85, 34.98], [2.88, 0.36, 34.97], [2.31, 1.65, 33.95], [5.29, 1.61, 33.11], [3.63, 2.36, 33.08], [1.03, 0.95, 32.93], [0.6, 11.89, 31.14], [1.62, 2.82, 31.02], [1.18, 1.03, 30.96], [4.15, 1.0, 30.16], [3.55, 2.26, 29.13], [1.13, 0.98, 29.05], [0.51, 2.27, 28.02], [3.57, 2.33, 27.25], [1.85, 3.0, 27.14], [4.03, 4.14, 27.13]], "largest_force_eV_per_A": 0.051}, "run_times": ["structure search with the learned potential PET-MAD and D3 (260 atoms): 1,186 s on 16 vCPUs (AMD EPYC).", "r²SCAN+rVV10 potentials and edges of a bulk crystal in our DFT code, 2 runs (10 to 12 atoms): 5 to 7 s each on 16 vCPUs (AMD EPYC, Intel Xeon).", "HSE06 band edges of a bulk crystal in our DFT code, 2 runs (10 to 12 atoms): 11 to 27 s each on 16 vCPUs (AMD EPYC, Intel Xeon).", "r²SCAN+rVV10 relaxation of a slab in our DFT code, 5 runs (60 to 260 atoms): 65 to 832 s each on 16 vCPUs (Intel Xeon).", "r²SCAN+rVV10 single point of a slab in our DFT code, 5 runs (60 to 260 atoms): 39 to 558 s each on 16 vCPUs (Intel Xeon)."]}